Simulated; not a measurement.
{"material": "P6₃/mmc Ti(0001) on F-43m GaP(111)B", "family": "metals on semiconductors and insulators", "design": {"substrate": "GaP", "film": "Ti", "fit": 1}, "method": "One abrupt interface between two stoichiometric slabs in vacuum, at 0 K, with the film strained to the substrate. Indices are on the axes of each space group's standard setting. Each crystal was relaxed beforehand in r²SCAN+rVV10 in VASP. The learned potential PET-MAD ranked its faces and endings, and with D3 chose the arrangement, and but for magnetic metals and some other magnets set the film's thinning and inner displacements and each slab's far face, which DFT holds as they are. r²SCAN+rVV10 in our DFT code (PAW, 480 eV, dipole correction) relaxed up to 6 Å on each side of the interface, and the same atoms of each slab alone, for up to three pairs of endings. The values are those of the pair with the highest work of separation less the cost of its two cuts, which is the potential's less what the bare slabs gain in DFT. Band edges are those of the unstrained bulk crystals in HSE06, plus any spin–orbit shift from r²SCAN in VASP, lined up by the atoms' potentials in each slab's middle, and followed to the interface along any field there.", "check_against_measurements": {"summary": "The barriers were compared with published measurements on 249 pairs, whatever face was measured and with a pair's two barriers related by its measured gap, and were 0.45 eV off for electrons and 0.53 for holes (root mean square), with the largest misses on wide gaps. Their differences between two substrates under one metal beat predicting none, though for electrons only narrowly without the gaps of over 5 eV, but those between two metals on one substrate didn't: they were 0.44 eV off against 0.38, though 70% of those measured at 0.2 eV or more had the right sign. The works were compared with those of 62 pairs, mostly from liquid drops on ceramics or glass and then raised by 28% (the median by which the solid metals' calculated surface energies exceed their liquids' measured surface tensions), and were 0.76 J/m² too high on average, most of all on nitrides, SiC and diamond, and their differences were worse than predicting none (1.04 against 0.54 J/m²). The dipole is unchecked. Where two metals' barriers were calculated to differ by 0.65 eV or more, the measured difference was typically a third of that, so a ranking of metals is the calculation's, and may not hold in real contacts. The 25 electron barriers that were calculated at 0.6 eV or less, with 1.5 eV or more for holes, were 0.5 eV too low on average. About a fifth of the library was added after this comparison: most of its magnets, ordered alloys and semimetals, every crystal of over 24 atoms, and those with Pr, Nd or a noble gas. Eleven electron barriers with those metals, seven of them Cr's, were then 0.77 eV off, or 0.43 without Cr on BN, which was 2.2 eV too low. Three more were stopped unfinished.", "properties": {"electron barrier": {"bar": "missed, with an error in a change of substrate of 0.63 eV, against a bar of 0.40 and 1.31 for predicting no change", "least_change_taken_as_resolved": "0.65 eV"}, "hole barrier": {"bar": "missed, with an error in a change of substrate of 0.80 eV, against a bar of 0.40 and 1.71 for predicting no change", "least_change_taken_as_resolved": "0.8 eV"}}, "failed": {"a barrier's change between two metals on one substrate": "an error of 0.44 eV, against a bar of 0.40 and 0.38 for predicting no change", "work of separation": "an error in a change of 1.04 J/m², against a bar of 0.45 and 0.54 for predicting no change"}}, "known_limit": "Against measurements of liquid metals on crystals with a gap, this method's works of separation did worse than predicting no change. They are those of ideal, clean faces, and can be many times the measured ones, above all on diamond, SiC and nitrides. Our DFT code often warns that a k-mesh, which is shifted off Γ, lacks the crystal's symmetry. For 107 bulk crystals with that warning, the HSE06 gaps were within 0.1 eV of VASP's. Its effect on the slabs is untested.", "warnings": ["Nothing tests how far the two crystals would react in time, or whether this interface could be grown. Other faces, endings or oxygen contents can give very different values."], "caution": "Some of these results are doubtful; see the notes after them.", "substrate": {"formula": "GaP", "space_group": "F-43m", "lattice_lengths_A": [5.434, 5.434, 5.434], "face": "(111)B", "cells_in_the_ending": 4, "outer_planes_before_relaxing": "P₃, Ga₄ at 0.8 Å", "on_the_relaxed_bare_face": "each element's outermost atom lies at a depth of 0.0 Å for P and 1.0 Å for Ga", "hse06_gap_eV": 2.21, "r2scan_rvv10_gap_without_spin_orbit_coupling_eV": 1.79, "spin_orbit_coupling_included": true, "bare_ionisation_energy_eV": 6.5, "bare_electron_affinity_eV": 4.29}, "film": {"formula": "Ti", "space_group": "P6_3/mmc", "lattice_lengths_A": [2.93, 2.93, 4.638], "face": "(0001)", "cells_in_the_ending": 1, "outer_planes_before_relaxing": "Ti, Ti at 2.3 Å", "note": "The lattice lengths are the unstrained crystal's, and the bare levels the strained film's.", "bare_work_function_eV": 4.72}, "fit": "7 cells of Ti(0001) on 4 of GaP(111)B, with [41-50] along [10-1], in 51.2 Å² and 99 atoms; the film is strained by −0.9% and −0.9% in the plane and +0.6% along its normal", "values": {"electron_barrier_eV": 1.18, "hole_barrier_eV": 1.03, "work_of_separation_J_per_m2": 3.93, "shortest_distance_across_A": 2.44, "interface_dipole_eV": -0.74}, "standard_errors": {}, "definitions": {"electron_barrier_eV": "The substrate's conduction edge less the Fermi level.", "hole_barrier_eV": "The Fermi level less the substrate's valence edge.", "work_of_separation_J_per_m2": "The energy to part the interface into two relaxed slabs, with the film still strained.", "shortest_distance_across_A": "The shortest distance between an atom of the substrate and one of the film.", "interface_dipole_eV": "How far joining raises the film's levels against the substrate's, from where a common vacuum level puts them."}, "search": ["the learned potential PET-MAD, with D3's dispersion, relaxed 32 placings of 2 pairs of endings, and has a work of separation of 3.88 J/m² for this one", "GaP(111)B is made neutral by a partly filled outer plane, and ends, before relaxing and in 4 cells of its face, in P₃, Ga₄ at 0.8 Å", "Ti ends, before relaxing and in one cell of its face, in Ti, Ti at 2.3 Å"], "other_endings": ["in the same DFT with GaP ending in Ga, P₄ at 2.4 Å, which ranks 1.20 J/m² behind: electron barrier 1.20 eV, hole barrier 1.01 eV, dipole +0.55 eV and work of separation 2.59 J/m², with a bare ionisation energy of 5.18 eV for GaP and Ti–Ga nearest across (its joined cell's furthest atom, of Ga, moved 1.10 Å; less sure, for states deep in a bare slab's gap and a rearranged bare slab)"], "bonding": "shortest distance across 2.44 Å (Ti–P, the film's atom first); contacts within 1.17 times their covalent radii and 0.7 Å of both atoms' shortest: Ti–P 23.5 per nm² at 2.44–2.86 Å, Ti–Ga 23.5 per nm² at 2.70–3.11 Å", "structure": {"cell_A": [[7.685, 0.0, 0.0], [-3.843, 6.656, 0.0], [0.0, 0.0, 50.4]], "symbols": "P Ga Ga Ga Ga P P P P Ga Ga Ga Ga P P P P Ga Ga Ga Ga P P P P Ga Ga Ga Ga P P P P Ga Ga Ga Ga P P P P Ga Ga Ga Ga P P P P Ga Ga Ga Ga P P P P Ga Ga Ga Ga P P P Ti Ti Ti Ti Ti Ti Ti Ti Ti Ti Ti Ti Ti Ti Ti Ti Ti Ti Ti Ti Ti Ti Ti Ti Ti Ti Ti Ti Ti Ti Ti Ti Ti Ti Ti", "substrate_atoms": 64, "positions_from_the_learned_potential_A": [[3.84, 4.44, 7.68], [2.14, 5.43, 9.2], [3.85, 2.47, 9.2], [-2.14, 5.43, 9.2], [0.0, 2.23, 10.0], [5.75, 3.34, 10.29], [3.84, 6.65, 10.29], [1.94, 3.34, 10.29], [3.84, 0.0, 9.67], [-0.0, 0.02, 12.63], [-1.9, 3.32, 12.63], [3.84, 0.0, 12.22], [1.91, 3.32, 12.63], [0.0, 4.5, 13.29], [1.97, 1.08, 13.29], [3.84, 4.44, 13.33], [5.71, 1.08, 13.29], [1.92, 1.11, 15.65], [-0.0, 4.44, 15.65], [5.76, 1.11, 15.65], [3.84, 4.44, 15.65], [1.92, 5.55, 16.44], [3.84, 2.22, 16.44], [-1.92, 5.55, 16.44], [0.0, 2.22, 16.44], [3.84, 2.22, 18.79], [1.92, 5.55, 18.79], [-0.0, 2.22, 18.79], [-1.92, 5.55, 18.79], [-0.0, 0.0, 19.57], [-1.92, 3.33, 19.57], [3.84, 0.0, 19.57], [1.92, 3.33, 19.57], [-1.92, 3.33, 21.93], [-0.0, 0.0, 21.93], [1.92, 3.33, 21.93], [3.84, 0.0, 21.93], [1.92, 1.11, 22.71], [-0.0, 4.44, 22.71], [5.76, 1.11, 22.71], [3.84, 4.44, 22.71], [0.0, 4.44, 25.07], [1.92, 1.11, 25.07], [3.84, 4.44, 25.07], [5.76, 1.11, 25.07], [3.84, 2.22, 25.85], [1.92, 5.55, 25.85], [-0.0, 2.22, 25.85], [-1.92, 5.55, 25.85], [1.9, 5.53, 28.16], [3.85, 2.22, 28.28], [-1.89, 5.54, 28.16], [-0.01, 2.25, 28.16], [-1.89, 3.36, 29.0], [0.0, 0.0, 28.88], [1.88, 3.34, 29.0], [0.01, 6.61, 29.01], [0.0, 0.0, 31.15], [-1.46, 3.65, 31.29], [0.05, 6.09, 31.3], [1.42, 3.56, 31.29], [2.12, 1.19, 31.87], [3.82, 4.22, 31.87], [5.59, 1.23, 31.87], [2.76, 5.37, 42.72], [4.41, 5.06, 40.53], [2.76, 5.38, 38.16], [4.32, 5.03, 35.79], [2.55, 5.66, 33.37], [0.02, 4.42, 42.72], [1.66, 4.11, 40.53], [0.01, 4.43, 38.16], [1.64, 4.22, 35.83], [0.0, 4.42, 33.4], [2.21, 2.52, 42.72], [3.86, 2.2, 40.53], [2.21, 2.52, 38.16], [3.85, 2.21, 35.97], [2.37, 2.79, 33.67], [4.96, 3.47, 42.72], [-1.08, 3.16, 40.53], [4.95, 3.47, 38.16], [-0.99, 3.12, 35.83], [5.08, 3.19, 33.67], [-0.53, 1.57, 42.72], [1.11, 1.25, 40.53], [-0.54, 1.57, 38.16], [1.18, 1.21, 35.79], [-0.21, 1.6, 33.38], [-2.18, 6.32, 42.72], [-0.53, 6.01, 40.53], [-2.18, 6.33, 38.16], [-0.62, 5.95, 35.84], [-2.33, 6.01, 33.36], [4.41, 0.62, 42.72], [6.05, 0.3, 40.53], [4.4, 0.62, 38.16], [6.04, 0.39, 35.79], [4.08, 0.64, 33.68]], "relaxed_positions_A": [[3.84, 4.44, 7.68], [2.14, 5.43, 9.2], [3.85, 2.47, 9.2], [-2.14, 5.43, 9.2], [0.0, 2.23, 10.0], [5.75, 3.34, 10.29], [3.84, 6.65, 10.29], [1.94, 3.34, 10.29], [3.84, 0.0, 9.67], [-0.0, 0.02, 12.63], [-1.9, 3.32, 12.63], [3.84, 0.0, 12.22], [1.91, 3.32, 12.63], [0.0, 4.5, 13.29], [1.97, 1.08, 13.29], [3.84, 4.44, 13.33], [5.71, 1.08, 13.29], [1.92, 1.11, 15.65], [0.0, 4.44, 15.65], [5.76, 1.11, 15.65], [3.84, 4.44, 15.65], [1.92, 5.55, 16.44], [3.84, 2.22, 16.44], [-1.92, 5.55, 16.44], [0.0, 2.22, 16.44], [3.84, 2.22, 18.79], [1.92, 5.55, 18.79], [0.0, 2.22, 18.79], [-1.92, 5.55, 18.79], [0.0, 0.0, 19.57], [-1.92, 3.33, 19.57], [3.84, 0.0, 19.57], [1.92, 3.33, 19.57], [-1.92, 3.33, 21.93], [0.0, 0.0, 21.93], [1.92, 3.33, 21.93], [3.84, 0.0, 21.93], [1.92, 1.11, 22.71], [0.0, 4.44, 22.71], [5.76, 1.11, 22.71], [3.84, 4.44, 22.71], [0.0, 4.44, 25.07], [1.92, 1.11, 25.07], [3.84, 4.44, 25.07], [5.76, 1.11, 25.07], [3.84, 2.22, 25.85], [1.92, 5.55, 25.85], [0.0, 2.22, 25.85], [-1.92, 5.55, 25.85], [1.9, 5.53, 28.18], [3.84, 2.22, 28.3], [-1.9, 5.53, 28.18], [0.0, 2.25, 28.18], [-1.88, 3.34, 29.02], [0.0, -0.0, 28.89], [1.89, 3.35, 29.02], [-0.0, 6.61, 29.02], [-0.0, -0.0, 31.18], [-1.42, 3.61, 31.34], [0.0, 6.08, 31.34], [1.43, 3.61, 31.34], [2.09, 1.22, 31.86], [3.86, 4.23, 31.86], [5.58, 1.19, 31.86], [2.75, 5.38, 42.76], [4.4, 5.06, 40.57], [2.75, 5.38, 38.2], [4.31, 5.07, 35.8], [2.57, 5.62, 33.4], [0.0, 4.43, 42.76], [1.65, 4.11, 40.57], [0.0, 4.43, 38.2], [1.63, 4.28, 35.87], [0.0, 4.43, 33.48], [2.2, 2.53, 42.76], [3.85, 2.21, 40.57], [2.2, 2.53, 38.2], [3.84, 2.21, 36.01], [2.33, 2.75, 33.76], [4.95, 3.48, 42.76], [-1.09, 3.16, 40.57], [4.94, 3.48, 38.2], [-0.94, 3.1, 35.87], [5.07, 3.26, 33.76], [-0.54, 1.58, 42.76], [1.1, 1.26, 40.57], [-0.55, 1.58, 38.2], [1.14, 1.19, 35.81], [-0.26, 1.6, 33.4], [-2.19, 6.33, 42.76], [-0.54, 6.01, 40.57], [-2.19, 6.33, 38.2], [-0.68, 5.91, 35.87], [-2.31, 6.06, 33.39], [4.4, 0.62, 42.76], [6.04, 0.31, 40.57], [4.39, 0.63, 38.2], [6.08, 0.38, 35.81], [4.14, 0.63, 33.76]], "largest_force_eV_per_A": 0.029}, "notes_on_the_results": {"warnings": ["Alone, the slab of GaP has states deep in its gap, as a face that isn't fully reconstructed does. Its bare levels, the dipole and the work may therefore be far from a real surface's, and so may the line-up where the crystals hardly bond."]}, "run_times": ["structure search with the learned potential PET-MAD and D3 (99 atoms): 266 s on 16 vCPUs (AMD EPYC).", "r²SCAN+rVV10 potentials and edges of a bulk crystal in our DFT code (2 atoms): 3 s on 16 vCPUs (AMD EPYC).", "HSE06 band edges of a bulk crystal in our DFT code (2 atoms): 8 s on 16 vCPUs (Intel Xeon).", "r²SCAN+rVV10 relaxation of a slab in our DFT code, 5 runs (35 to 99 atoms): 85 to 1,630 s each on 16 vCPUs (AMD EPYC, Intel Xeon).", "r²SCAN+rVV10 single point of a slab in our DFT code, 2 runs (99 atoms): 185 to 203 s each on 60 vCPUs (AMD EPYC, Intel Xeon).", "r²SCAN+rVV10 single point of a slab in our DFT code, 3 runs (35 to 64 atoms): 100 to 115 s each on 16 vCPUs (Intel Xeon)."]}